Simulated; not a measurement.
{"formula": "(HBr)(Br2)", "space_group": "P-1", "property": "effective masses", "method": {"name": "r²SCAN+rVV10 without spin–orbit coupling or phonons, as the bare bands' conductivity masses, averaged over each edge's carriers at 300 K", "program": "The DFT code and BoltzTraP2 26.3.1", "known_error": "We have no test on crystals of molecules, whose masses depend strongly on the functional, and whose real carriers often hop as small polarons."}, "notes": ["A carrier's mass is the harmonic mean over directions.", "The distance to the next band is the least at one k-point, among the states within 0.1 eV of the edge.", "Coordinates of k are in the reciprocal axes of the conventional cell."], "caution": "The crystal's structure or ground state is in some doubt; see the notes after the results.", "structure": {"cell": {"a": 4.909, "b": 6.574, "c": 7.116, "alpha": 70.95, "beta": 104.15, "gamma": 95.32}, "sites": [["H", "2i", 0.2551, 0.3882, 0.2497], ["Br", "2i", -0.0084, 0.7551, 0.7505], ["Br", "2i", 0.3643, 0.8908, 0.2516], ["Br", "2i", 0.3689, 0.3865, 0.7522]], "relaxed_in": "r²SCAN+rVV10", "starting_structure": "a guess, made by putting other elements into another crystal's structure, and relaxing or resizing it with learned potentials"}, "values": {"electron_mass_mₑ": 0.43, "electron_masses_by_direction_mₑ": {"at 2° from [1−10]": 0.15, "at 20° from [110]": 7.1, "at 12° from the normal to the ab plane": 21}, "electron_density_of_states_mass_mₑ": 2.5, "effective_density_of_conduction_states_at_300_K_per_cm3": 9.9e+19, "conduction_bottom_at": "zone-boundary point k = (0, 0.5, 0.5)", "distance_to_the_next_conduction_band_eV": 0.01, "hole_mass_mₑ": 1.6, "hole_masses_by_direction_mₑ": {"at 25° from [110]": 0.75, "at 12° from [1−10]": 2.2, "at 8° from the normal to the ab plane": 18}, "hole_density_of_states_mass_mₑ": 5.1, "effective_density_of_valence_states_at_300_K_per_cm3": 2.9e+20, "valence_top_at": "zone-boundary point k = (0.5, 0, 0)", "distance_to_the_next_valence_band_eV": 0.0}, "ground_state": {"method": "r²SCAN+rVV10", "program": "dft", "energy_above_hull_meV_per_atom": 7, "magnetic_order": "none"}, "notes_on_the_results": {"notes": ["The remaining notes are on the crystal's structure and ground state.", "The crystal's relaxation moved far from the starting structure.", "In our tests on crystals of molecules, so narrow a gap in r²SCAN+rVV10 was typically 25 to 40% narrower than HSE06's, which may itself be too narrow."]}, "run_times": {"this_property": ["r²SCAN+rVV10 single point with band energies, 5 runs (8 atoms, 45 k-points): from 6 s (bands at 306 k-points) to 12 s (bands at 269 k-points) on 16 vCPUs (Intel Xeon), summing to 47 s.", "BoltzTraP2, band interpolation and Boltzmann transport (8 atoms, 6 bands, 671 irreducible k-points): 16 s on 4 vCPUs (Intel Xeon).", "Together these used 14 vCPU-minutes."]}}